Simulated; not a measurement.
{"material": "Fm-3m Al(110) on Fd-3m MgAl₂O₄(110)", "family": "metals on semiconductors and insulators", "design": {"substrate": "MgAl2O4", "film": "Al", "fit": 1}, "method": "One abrupt interface between two stoichiometric slabs in vacuum, at 0 K, with the film strained to the substrate. Indices are on the axes of each space group's standard setting. Each crystal was relaxed beforehand in r²SCAN+rVV10 in VASP. The learned potential PET-MAD ranked its faces and endings, and with D3 chose the arrangement, and but for magnetic metals and some other magnets set the film's thinning and inner displacements and each slab's far face, which DFT holds as they are. r²SCAN+rVV10 in our DFT code (PAW, 480 eV, dipole correction) relaxed up to 6 Å on each side of the interface, and the same atoms of each slab alone, for up to three pairs of endings. The values are those of the pair with the highest work of separation less the cost of its two cuts, which is the potential's less what the bare slabs gain in DFT. Band edges are those of the unstrained bulk crystals in HSE06, plus any spin–orbit shift from r²SCAN in VASP, lined up by the atoms' potentials in each slab's middle, and followed to the interface along any field there.", "check_against_measurements": {"summary": "The barriers were compared with published measurements on 249 pairs, whatever face was measured and with a pair's two barriers related by its measured gap, and were 0.45 eV off for electrons and 0.53 for holes (root mean square), with the largest misses on wide gaps. Their differences between two substrates under one metal beat predicting none, though for electrons only narrowly without the gaps of over 5 eV, but those between two metals on one substrate didn't: they were 0.44 eV off against 0.38, though 70% of those measured at 0.2 eV or more had the right sign. The works were compared with those of 62 pairs, mostly from liquid drops on ceramics or glass and then raised by 28% (the median by which the solid metals' calculated surface energies exceed their liquids' measured surface tensions), and were 0.76 J/m² too high on average, most of all on nitrides, SiC and diamond, and their differences were worse than predicting none (1.04 against 0.54 J/m²). The dipole is unchecked. Where two metals' barriers were calculated to differ by 0.65 eV or more, the measured difference was typically a third of that, so a ranking of metals is the calculation's, and may not hold in real contacts. The 25 electron barriers that were calculated at 0.6 eV or less, with 1.5 eV or more for holes, were 0.5 eV too low on average. About a fifth of the library was added after this comparison: most of its magnets, ordered alloys and semimetals, every crystal of over 24 atoms, and those with Pr, Nd or a noble gas. Eleven electron barriers with those metals, seven of them Cr's, were then 0.77 eV off, or 0.43 without Cr on BN, which was 2.2 eV too low. Three more were stopped unfinished.", "properties": {"electron barrier": {"bar": "missed, with an error in a change of substrate of 0.63 eV, against a bar of 0.40 and 1.31 for predicting no change", "least_change_taken_as_resolved": "0.65 eV"}, "hole barrier": {"bar": "missed, with an error in a change of substrate of 0.80 eV, against a bar of 0.40 and 1.71 for predicting no change", "least_change_taken_as_resolved": "0.8 eV"}}, "failed": {"a barrier's change between two metals on one substrate": "an error of 0.44 eV, against a bar of 0.40 and 0.38 for predicting no change", "work of separation": "an error in a change of 1.04 J/m², against a bar of 0.45 and 0.54 for predicting no change"}}, "known_limit": "Against measurements of liquid metals on crystals with a gap, this method's works of separation did worse than predicting no change. They are those of ideal, clean faces, and can be many times the measured ones, above all on diamond, SiC and nitrides. Our DFT code often warns that a k-mesh, which is shifted off Γ, lacks the crystal's symmetry. For 107 bulk crystals with that warning, the HSE06 gaps were within 0.1 eV of VASP's. Its effect on the slabs is untested.", "warnings": ["Nothing tests how far the two crystals would react in time, or whether this interface could be grown. Other faces, endings or oxygen contents can give very different values."], "caution": "Some of these results are doubtful; see the notes after them.", "substrate": {"formula": "MgAl2O4", "space_group": "Fd-3m", "lattice_lengths_A": [8.062, 8.062, 8.062], "face": "(110)", "cells_in_the_ending": 1, "outer_planes_before_relaxing": "AlO, O at 0.3 Å, Mg₂Al₂O₄ at 1.6 Å, Al₂O₂ at 2.9 Å (the cut goes through a plane of Al₂O₂, and leaves it partly filled, with AlO)", "on_the_relaxed_bare_face": "each element's outermost atom lies at a depth of 0.0 Å for O, 0.3 Å for Al and 1.2 Å for Mg", "hse06_gap_eV": 7.27, "r2scan_rvv10_gap_without_spin_orbit_coupling_eV": 6.22, "spin_orbit_coupling_included": false, "bare_ionisation_energy_eV": 8.0, "bare_electron_affinity_eV": 0.73}, "film": {"formula": "Al", "space_group": "Fm-3m", "lattice_lengths_A": [3.978, 3.978, 3.978], "face": "(110)", "cells_in_the_ending": 1, "outer_planes_before_relaxing": "Al, Al at 1.4 Å, Al at 2.8 Å", "note": "The lattice lengths are the unstrained crystal's, and the bare levels the strained film's.", "bare_work_function_eV": 4.26}, "fit": "4 cells of Al(110) on 1 of MgAl₂O₄(110), with [1-10] along [1-10], in 46.0 Å² and 134 atoms; the film is strained by +1.3% and +1.3% in the plane and −0.8% along its normal", "values": {"electron_barrier_eV": 2.9, "hole_barrier_eV": 4.37, "work_of_separation_J_per_m2": 1.48, "shortest_distance_across_A": 1.75, "interface_dipole_eV": 0.62}, "standard_errors": {}, "definitions": {"electron_barrier_eV": "The substrate's conduction edge less the Fermi level.", "hole_barrier_eV": "The Fermi level less the substrate's valence edge.", "work_of_separation_J_per_m2": "The energy to part the interface into two relaxed slabs, with the film still strained.", "shortest_distance_across_A": "The shortest distance between an atom of the substrate and one of the film.", "interface_dipole_eV": "How far joining raises the film's levels against the substrate's, from where a common vacuum level puts them."}, "search": ["the learned potential PET-MAD, with D3's dispersion, relaxed 32 placings, and has a work of separation of 1.46 J/m² for this one", "MgAl₂O₄ ends, before relaxing and in one cell of its face, in AlO, O at 0.3 Å, Mg₂Al₂O₄ at 1.6 Å, Al₂O₂ at 2.9 Å (the cut goes through a plane of Al₂O₂, and leaves it partly filled, with AlO)"], "other_endings": [], "bonding": "shortest distance across 1.75 Å (Al–O, the film's atom first); contacts within 1.17 times their covalent radii and 0.7 Å of both atoms' shortest: Al–O 4.4 per nm² at 1.75–1.82 Å", "structure": {"cell_A": [[5.7, 0.0, 0.0], [0.0, 8.062, 0.0], [0.0, 0.0, 46.08]], "symbols": "O Al O Mg Mg Al Al O O O O O O Al Al O O Mg Mg Al Al O O O O O O Al Al O O Mg Mg Al Al O O O O O O Al Al O O Mg Mg Al Al O O O O O O Al Al O O Mg Mg Al Al O O O O O O Al Al O O Mg Mg Al Al O O O O O O Al Al O O Mg Mg Al Al O O O O O Al O Al Al Al Al Al Al Al Al Al Al Al Al Al Al Al Al Al Al Al Al Al Al Al Al Al Al Al Al Al Al Al Al Al Al Al Al", "substrate_atoms": 98, "positions_from_the_learned_potential_A": [[3.7, 4.55, 6.77], [3.01, 3.0, 7.1], [2.93, 1.2, 6.97], [2.95, 5.98, 7.97], [5.48, 4.13, 8.02], [1.57, 0.89, 8.25], [4.17, 0.88, 8.39], [4.21, 2.74, 8.43], [4.38, 7.2, 8.28], [1.48, 2.97, 8.03], [1.4, 7.17, 8.17], [2.78, 1.15, 9.59], [0.07, 0.91, 9.31], [0.06, 6.99, 9.46], [2.87, 3.04, 9.73], [2.86, 4.9, 9.71], [0.0, 5.12, 9.69], [0.01, 1.99, 10.97], [2.85, 7.97, 11.07], [4.29, 5.06, 11.01], [1.42, 5.05, 10.99], [1.26, 6.92, 11.0], [1.56, 3.14, 11.03], [4.46, 6.94, 11.02], [4.14, 3.13, 11.08], [5.7, 5.15, 12.28], [2.85, 4.93, 12.28], [2.85, 3.02, 12.44], [5.7, 7.05, 12.44], [0.0, 0.9, 12.59], [2.85, 1.12, 12.59], [2.85, 6.05, 13.86], [5.7, 4.03, 13.86], [1.43, 1.01, 13.86], [4.28, 1.01, 13.86], [4.12, 2.91, 13.86], [4.43, 7.16, 13.86], [1.58, 2.91, 13.86], [1.27, 7.16, 13.86], [2.85, 1.12, 15.13], [5.7, 0.9, 15.13], [0.0, 7.05, 15.29], [2.85, 3.02, 15.29], [2.85, 4.93, 15.44], [5.7, 5.15, 15.44], [5.7, 2.02, 16.71], [2.85, 0.0, 16.71], [4.28, 5.04, 16.71], [1.43, 5.04, 16.71], [1.27, 6.95, 16.71], [1.58, 3.13, 16.71], [4.43, 6.95, 16.71], [4.12, 3.13, 16.71], [0.0, 5.15, 17.98], [2.85, 4.93, 17.98], [2.85, 3.02, 18.14], [0.0, 7.05, 18.14], [5.7, 0.9, 18.29], [2.85, 1.12, 18.29], [2.85, 6.05, 19.56], [0.0, 4.03, 19.56], [1.43, 1.01, 19.56], [4.28, 1.01, 19.56], [4.12, 2.91, 19.56], [4.43, 7.16, 19.56], [1.58, 2.91, 19.56], [1.27, 7.16, 19.56], [2.85, 1.12, 20.83], [0.0, 0.9, 20.83], [0.0, 7.05, 20.99], [2.85, 3.02, 20.99], [2.85, 4.93, 21.14], [0.0, 5.15, 21.14], [5.7, 2.03, 22.39], [2.85, 8.0, 22.36], [4.28, 5.05, 22.41], [1.42, 5.05, 22.41], [1.25, 6.93, 22.41], [1.57, 3.14, 22.4], [4.45, 6.93, 22.41], [4.13, 3.14, 22.4], [0.0, 5.12, 23.74], [2.85, 4.92, 23.69], [2.85, 3.06, 23.76], [5.7, 7.01, 23.92], [5.7, 0.98, 24.05], [2.85, 1.18, 23.87], [2.85, 6.1, 25.25], [0.01, 4.07, 25.4], [1.49, 0.94, 25.09], [4.21, 0.94, 25.09], [4.17, 2.85, 25.25], [4.36, 7.24, 25.15], [1.54, 2.84, 25.25], [1.34, 7.24, 25.15], [2.84, 1.1, 26.45], [2.85, 3.02, 26.5], [2.83, 4.78, 26.65], [5.67, 4.93, 39.31], [1.39, 2.92, 38.03], [5.67, 0.9, 36.56], [1.39, 2.91, 35.21], [5.67, 4.93, 33.79], [1.38, 2.91, 32.38], [5.67, 4.89, 31.01], [1.42, 2.9, 29.48], [5.65, 4.95, 28.31], [5.67, 0.9, 39.31], [1.39, 6.95, 38.03], [5.67, 4.93, 36.56], [1.39, 6.94, 35.21], [5.67, 0.9, 33.79], [1.38, 6.95, 32.38], [5.67, 0.94, 30.99], [1.37, 6.97, 29.6], [5.67, 0.86, 28.26], [2.82, 4.93, 39.31], [4.24, 2.92, 38.03], [2.82, 0.9, 36.56], [4.24, 2.91, 35.21], [2.82, 4.93, 33.79], [4.25, 2.91, 32.38], [2.82, 4.9, 31.07], [4.2, 2.9, 29.47], [2.79, 5.09, 28.38], [2.82, 0.9, 39.31], [4.24, 6.95, 38.03], [2.82, 4.93, 36.56], [4.24, 6.94, 35.21], [2.82, 0.9, 33.79], [4.26, 6.95, 32.38], [2.82, 0.93, 31.03], [4.26, 6.96, 29.6], [2.82, 0.76, 28.24]], "relaxed_positions_A": [[3.7, 4.55, 6.77], [3.01, 3.0, 7.1], [2.93, 1.2, 6.97], [2.95, 5.98, 7.97], [5.48, 4.13, 8.02], [1.57, 0.89, 8.25], [4.17, 0.88, 8.39], [4.21, 2.74, 8.43], [4.38, 7.2, 8.28], [1.48, 2.97, 8.03], [1.4, 7.17, 8.17], [2.78, 1.15, 9.59], [0.07, 0.91, 9.31], [0.06, 6.99, 9.46], [2.87, 3.04, 9.73], [2.86, 4.9, 9.71], [0.0, 5.12, 9.69], [0.01, 1.99, 10.97], [2.85, 7.97, 11.07], [4.29, 5.06, 11.01], [1.42, 5.05, 10.99], [1.26, 6.92, 11.0], [1.56, 3.14, 11.03], [4.46, 6.94, 11.02], [4.14, 3.13, 11.08], [5.7, 5.15, 12.28], [2.85, 4.93, 12.28], [2.85, 3.02, 12.44], [5.7, 7.05, 12.44], [0.0, 0.9, 12.59], [2.85, 1.12, 12.59], [2.85, 6.05, 13.86], [5.7, 4.03, 13.86], [1.43, 1.01, 13.86], [4.28, 1.01, 13.86], [4.12, 2.91, 13.86], [4.43, 7.16, 13.86], [1.58, 2.91, 13.86], [1.27, 7.16, 13.86], [2.85, 1.12, 15.13], [5.7, 0.9, 15.13], [0.0, 7.05, 15.29], [2.85, 3.02, 15.29], [2.85, 4.93, 15.44], [5.7, 5.15, 15.44], [5.7, 2.02, 16.71], [2.85, 0.0, 16.71], [4.28, 5.04, 16.71], [1.43, 5.04, 16.71], [1.27, 6.95, 16.71], [1.58, 3.13, 16.71], [4.43, 6.95, 16.71], [4.12, 3.13, 16.71], [0.0, 5.15, 17.98], [2.85, 4.93, 17.98], [2.85, 3.02, 18.14], [0.0, 7.05, 18.14], [5.7, 0.9, 18.29], [2.85, 1.12, 18.29], [2.85, 6.05, 19.56], [0.0, 4.03, 19.56], [1.43, 1.01, 19.56], [4.28, 1.01, 19.56], [4.12, 2.91, 19.56], [4.43, 7.16, 19.56], [1.58, 2.91, 19.56], [1.27, 7.16, 19.56], [2.85, 1.12, 20.83], [0.0, 0.9, 20.83], [0.0, 7.05, 20.99], [2.85, 3.02, 20.99], [2.85, 4.93, 21.14], [0.0, 5.15, 21.14], [5.7, 2.03, 22.41], [2.85, 8.01, 22.38], [4.28, 5.05, 22.42], [1.42, 5.05, 22.42], [1.25, 6.94, 22.4], [1.57, 3.14, 22.4], [4.45, 6.94, 22.4], [4.13, 3.14, 22.4], [-0.0, 5.11, 23.74], [2.85, 4.92, 23.69], [2.85, 3.06, 23.78], [5.7, 7.01, 23.93], [5.7, 0.98, 24.05], [2.85, 1.18, 23.88], [2.85, 6.1, 25.28], [-0.0, 4.06, 25.41], [1.49, 0.94, 25.11], [4.21, 0.94, 25.11], [4.15, 2.85, 25.26], [4.35, 7.24, 25.14], [1.54, 2.85, 25.25], [1.34, 7.24, 25.14], [2.84, 1.08, 26.47], [2.85, 3.02, 26.53], [2.83, 4.78, 26.68], [5.68, 4.94, 39.49], [1.4, 2.92, 38.21], [5.68, 0.91, 36.74], [1.4, 2.92, 35.39], [5.68, 4.94, 33.96], [1.38, 2.92, 32.47], [5.68, 4.91, 31.09], [1.43, 2.91, 29.51], [5.68, 4.98, 28.35], [5.68, 0.91, 39.49], [1.4, 6.96, 38.21], [5.68, 4.94, 36.74], [1.4, 6.95, 35.39], [5.68, 0.91, 33.96], [1.39, 6.96, 32.47], [5.68, 0.95, 31.07], [1.39, 6.98, 29.63], [5.69, 0.88, 28.28], [2.83, 4.94, 39.49], [4.25, 2.92, 38.21], [2.83, 0.91, 36.74], [4.25, 2.92, 35.39], [2.83, 4.94, 33.96], [4.27, 2.92, 32.47], [2.83, 4.91, 31.12], [4.23, 2.91, 29.5], [2.83, 5.08, 28.4], [2.83, 0.91, 39.49], [4.25, 6.96, 38.21], [2.83, 4.94, 36.74], [4.25, 6.95, 35.39], [2.83, 0.91, 33.96], [4.27, 6.96, 32.47], [2.83, 0.95, 31.08], [4.27, 6.98, 29.63], [2.83, 0.78, 28.26]], "largest_force_eV_per_A": 0.019}, "notes_on_the_results": {"warnings": ["MgAl₂O₄'s bare levels, and so the dipole, are those of its partly filled plane, and may be far from a real surface's. So may the line-up, where the crystals hardly bond."]}, "run_times": ["structure search with the learned potential PET-MAD and D3 (134 atoms): 399 s on 16 vCPUs (AMD EPYC).", "r²SCAN+rVV10 potentials and edges of a bulk crystal in our DFT code (14 atoms): 4 s on 16 vCPUs (AMD EPYC).", "HSE06 band edges of a bulk crystal in our DFT code (14 atoms): 11 s on 16 vCPUs (Intel Xeon).", "r²SCAN+rVV10 relaxation of a slab in our DFT code, 3 runs (36 to 134 atoms): 21 to 373 s each on 16 vCPUs (AMD EPYC, Intel Xeon).", "r²SCAN+rVV10 single point of a slab in our DFT code, 3 runs (36 to 134 atoms): 10 to 152 s each on 16 vCPUs (AMD EPYC, Intel Xeon)."]}